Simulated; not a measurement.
{"formula": "K2Al2Si3S10", "space_group": "Fdd2", "property": "orbital make-up of the electronic states", "method": {"name": "r²SCAN+rVV10, with Löwdin's projections of the states", "program": "our DFT code", "known_error": "In our tests on 61 crystals, our DFT code and VASP agreed within 0.05 eV on a centre and 1 point on a share nine times in ten, but another choice of orbitals often changes a share by 10 to 60% of itself, and typically moves a centre by 0.1 eV, or by 0.3 for an early metal's d and 0.7 for a metal's p."}, "notes": ["Our DFT code projects the states on free atoms' orbitals, made orthogonal by Löwdin's method, and our own script averages over energy, so counts and shares are approximate.", "A shell's centre is the mean energy of the middle 80% of its filled states, over all its element's atoms, and its marks are the means around their 10% and 90% points. Its count includes its share of the bonds, so a formally empty shell has one too.", "Energies are from the valence-band top, and states are counted down to −17 eV. A shell may have gaps between its marks, so its centre is a mean and needn't be a level. Weight in a distant band can pull a mark far out, and the centre too.", "The shares of the highest filled and the lowest empty state are means over any states that are degenerate with them. Those within 0.3 eV can differ, since a flatter band nearby can outweigh that state.", "The remaining notes are on the crystal's structure and ground state.", "The gap in r²SCAN+rVV10 is typically 20 to 30% too narrow, by our tests."], "caution": "Some of these results are doubtful; see the notes after them.", "structure": {"cell": {"a": 20.228, "b": 22.39, "c": 7.462}, "sites": [["K", "16b", 0.0563, 0.1828, 0], ["Al", "16b", 0.0399, 0.0893, 0.4803], ["Si", "8a", 0, 0, 0.8674], ["Si", "16b", 0.105, 0.4658, 0.7421], ["S", "16b", 0.0435, 0.1914, 0.4654], ["S", "16b", 0.0518, 0.4318, 0.5126], ["S", "16b", 0.0704, 0.4208, 0.9705], ["S", "16b", 0.0751, 0.0522, 0.7445], ["S", "16b", 0.1049, 0.0599, 0.2524]], "relaxed_in": "r²SCAN+rVV10", "starting_structure": "a guess, made by putting other elements into another crystal's structure, and relaxing or resizing it with learned potentials"}, "values": {"filled_shells": {"K 3p": {"electrons_per_atom": 6.0, "centre_eV": -12.81, "lower_mark_eV": -12.9, "upper_mark_eV": -12.6}, "Al 3p": {"electrons_per_atom": 1.6, "centre_eV": null, "lower_mark_eV": null, "upper_mark_eV": -1.6}, "Si 3p": {"electrons_per_atom": 2.2, "centre_eV": null, "lower_mark_eV": null, "upper_mark_eV": -2.4}, "S 3p": {"electrons_per_atom": 4.7, "centre_eV": -2.15, "lower_mark_eV": -5.3, "upper_mark_eV": -0.4}}, "shares_within_0.3_eV_of_the_valence_band_top_percent": {"S 3p": 95, "Si 3p": 1, "Al 3p": 1, "the rest": 3}, "shares_within_0.3_eV_of_the_conduction_band_bottom_percent": {"S 3p": 27, "Si 3p": 18, "Al 3p": 10, "the rest": 45}, "shares_of_the_highest_filled_state_percent": {"S 3p": 97, "Al 3p": 1, "the rest": 3}, "shares_of_the_lowest_empty_state_percent": {"S 3p": 25, "Si 3p": 22, "Al 3p": 12, "the rest": 41}}, "ground_state": {"method": "r²SCAN+rVV10", "program": "our DFT code", "energy_above_hull_meV_per_atom": 37, "magnetic_order": "none"}, "notes_on_the_results": {"notes": ["Part of Al 3p lies far down, among the s bands, which pull its lower mark down to −13.0 eV, and can pull its centre too, which comes out at −6.12 eV, so neither is given as a value.", "Part of Si 3p lies far down, among the s bands, which pull its lower mark down to −12.6 eV, and can pull its centre too, which comes out at −6.47 eV, so neither is given as a value.", "The highest energy at which K 3p holds most of the states is −12.70 eV, and the next band begins 0.05 eV above that.", "The rest of the states lies in shells that aren't named, such as most elements' outer s, or in no orbital, as between the atoms. At the conduction-band bottom it is so large that the named shells are a poor description. Most metals' empty p shells aren't projected on, so their neighbours' counts and shares take in part of that weight."]}, "run_times": {"this_property": ["Our DFT code, r²SCAN+rVV10 single point with density of states (34 atoms, 4×4×4 k-mesh, 9×9×9 k-mesh for the density of states): 5.5 min on 16 vCPUs (Intel Xeon)."]}}